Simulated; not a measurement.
{"formula": "LaSi3", "space_group": "Cmcm", "property": "Bader charges", "method": {"name": "r²SCAN, with Bader's analysis of the density", "program": "our DFT code", "known_error": "In our tests on over 100 crystals, our DFT code's and VASP's mean charges of an element differed by 0.01 e in the median, and by about 0.3 e at most, in perchlorates, where our DFT code's match a calculation with all the electrons."}, "notes": ["Sites are numbered by element in the order of the structure's list, and are given only where an element's atoms differ by 0.05 e or more.", "A Bader charge is not an oxidation state: in a salt it's usually smaller, and in an alloy it also counts how the atoms share the space.", "Our own script averages the atoms' charges, and gives any maximum of the density on a bond between two like atoms of a non-metal or metalloid to those atoms.", "Electrons between the atoms, as in an electride, count as an atom's unless the density has a maximum there."], "caution": "The crystal's structure or ground state is in some doubt; see the notes after the results.", "structure": {"cell": {"a": 3.921, "b": 22.791, "c": 3.847}, "sites": [["La", "4c", 0, 0.09, 0.25], ["Si", "4c", 0, 0.4713, 0.25], ["Si", "4c", 0, 0.6975, 0.25], ["Si", "4c", 0, 0.8003, 0.25]], "relaxed_in": "r²SCAN", "starting_structure": "a guess, made by putting other elements into a known structure and scaling its cell"}, "values": {"mean_charges_e": {"La": 1.39, "Si": -0.46}, "charges_of_unlike_sites_e": {"Si1": -0.84, "Si2": -0.28, "Si3": -0.27}, "mean_basin_volumes_Å3": {"La": 22.1, "Si": 21.3}}, "ground_state": {"method": "r²SCAN", "program": "our DFT code", "energy_above_hull_meV_per_atom": 221, "magnetic_order": "none"}, "notes_on_the_results": {"notes": ["The remaining notes are on the crystal's structure and ground state.", "The crystal's relaxation moved far from the starting structure.", "Another structure of this formula, one built by analogy with a form of PmSi₃, in space group P6_3/mmc, lies 78 meV per atom below the crystal."]}, "run_times": {"this_property": ["Our DFT code, r²SCAN single point with Bader charges (8 atoms, 640 k-points): 22 s on 4 vCPUs (AMD EPYC)."]}}